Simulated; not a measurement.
{"series": "The 180° wall on (10-10), the zigzag inversion boundary IDB*, in AlN, with Li in place of Al, with a charge of −2, at (0.333, 0.667, 0) of the non-polar parent's cell", "what_changes": "the cell's width", "about": "These values are gathered from the members' own records, and the series may have further members that aren't given here. A pair of members is compared in the methods that have both. The methods disagree on it if two put it in opposite orders, each by more than any stated margin, and it's otherwise too close to tell if one is within that margin. Signs are counted likewise. A percentage is null where the mean size is within the margin. Agreement between methods doesn't show that they're right.", "quantities": [{"quantity": "the defect's binding energy to the wall, in eV", "methods_and_checks": ["Plane-wave PAW DFT at 0 K in the DFT code. The structures are r²SCAN+rVV10's, and the other methods are single points on those, scaled to their own lattices. No measured binding energy was found. In cells of 1.5 to 2.25 times the area, those of 54 cases in wurtzites changed on average by 7% of their mean size (one more took another form), three in PbTiO₃ by 27% and nine in HfO₂ by 23%."], "members": [{"member": "one defect to 93 Å²", "r²SCAN+rVV10": 0.256, "r²SCAN": 0.25, "PBEsol": 0.248, "LDA": 0.257, "HSE06": 0.256}, {"member": "one defect to 185 Å²", "r²SCAN+rVV10": 0.266, "r²SCAN": 0.259, "PBEsol": 0.26, "LDA": 0.27, "HSE06": 0.267}], "agreement": {"margin": 0.02, "all methods": {"on_each_member's_sign": {"agree": 2, "disagree": 0}, "on_each_pair's_order": {"agree": 0, "disagree": 0, "too_close_to_tell": 1}}, "r²SCAN against r²SCAN+rVV10": {"on_each_member's_sign": {"agree": 2, "disagree": 0}, "on_each_pair's_order": {"agree": 0, "disagree": 0, "too_close_to_tell": 1}, "mean_difference": -0.0065, "mean_absolute_difference_as_percent_of_the_mean_size": 2.5, "mean_absolute_difference_in_changes_between_members_as_percent_of_their_mean_size": null}, "PBEsol against r²SCAN+rVV10": {"on_each_member's_sign": {"agree": 2, "disagree": 0}, "on_each_pair's_order": {"agree": 0, "disagree": 0, "too_close_to_tell": 1}, "mean_difference": -0.007, "mean_absolute_difference_as_percent_of_the_mean_size": 2.7, "mean_absolute_difference_in_changes_between_members_as_percent_of_their_mean_size": null}, "LDA against r²SCAN+rVV10": {"on_each_member's_sign": {"agree": 2, "disagree": 0}, "on_each_pair's_order": {"agree": 0, "disagree": 0, "too_close_to_tell": 1}, "mean_difference": 0.0025, "mean_absolute_difference_as_percent_of_the_mean_size": 1.0, "mean_absolute_difference_in_changes_between_members_as_percent_of_their_mean_size": null}, "HSE06 against r²SCAN+rVV10": {"on_each_member's_sign": {"agree": 2, "disagree": 0}, "on_each_pair's_order": {"agree": 0, "disagree": 0, "too_close_to_tell": 1}, "mean_difference": 0.0005, "mean_absolute_difference_as_percent_of_the_mean_size": 0.2, "mean_absolute_difference_in_changes_between_members_as_percent_of_their_mean_size": null}}}, {"quantity": "the barrier of the step through the defect, as the mean of its two directions, less the clean wall's, in eV", "methods_and_checks": ["Plane-wave PAW DFT at 0 K in the DFT code. The structures are r²SCAN+rVV10's, and the other methods are single points on those, scaled to their own lattices. These barriers are for a periodic cell, and none has been checked against a measurement. In AlN eight defects' effects on one changed by 100% of their mean size, on average, in a cell of twice the area. The wall was held flat, so that all the rows of atoms in one plane reverse together. A wall that moves row by row meets lower barriers."], "members": [{"member": "one defect to 93 Å²", "note": "Band 1 didn't fully converge, and the largest force at its top is 0.02 eV/Å.", "r²SCAN+rVV10": -0.53, "r²SCAN": -0.524, "PBEsol": -0.478, "LDA": -0.535, "HSE06": -0.52}, {"member": "one defect to 185 Å²", "r²SCAN+rVV10": -1.071, "r²SCAN": -1.071, "PBEsol": -0.978, "LDA": -1.042, "HSE06": -1.069}], "agreement": {"margin": 0.02, "all methods": {"on_each_member's_sign": {"agree": 2, "disagree": 0}, "on_each_pair's_order": {"agree": 1, "disagree": 0}}, "r²SCAN against r²SCAN+rVV10": {"on_each_member's_sign": {"agree": 2, "disagree": 0}, "on_each_pair's_order": {"agree": 1, "disagree": 0}, "mean_difference": 0.003, "mean_absolute_difference_as_percent_of_the_mean_size": 0.4, "mean_absolute_difference_in_changes_between_members_as_percent_of_their_mean_size": 1.1}, "PBEsol against r²SCAN+rVV10": {"on_each_member's_sign": {"agree": 2, "disagree": 0}, "on_each_pair's_order": {"agree": 1, "disagree": 0}, "mean_difference": 0.0725, "mean_absolute_difference_as_percent_of_the_mean_size": 9.1, "mean_absolute_difference_in_changes_between_members_as_percent_of_their_mean_size": 7.6}, "LDA against r²SCAN+rVV10": {"on_each_member's_sign": {"agree": 2, "disagree": 0}, "on_each_pair's_order": {"agree": 1, "disagree": 0}, "mean_difference": 0.012, "mean_absolute_difference_as_percent_of_the_mean_size": 2.1, "mean_absolute_difference_in_changes_between_members_as_percent_of_their_mean_size": 6.3}, "HSE06 against r²SCAN+rVV10": {"on_each_member's_sign": {"agree": 2, "disagree": 0}, "on_each_pair's_order": {"agree": 1, "disagree": 0}, "mean_difference": 0.006, "mean_absolute_difference_as_percent_of_the_mean_size": 0.7, "mean_absolute_difference_in_changes_between_members_as_percent_of_their_mean_size": 1.5}}}, {"quantity": "the highest climb to pass the defect, in the harder direction, less the clean wall's barrier, in eV", "methods_and_checks": ["Plane-wave PAW DFT at 0 K in the DFT code. The structures are r²SCAN+rVV10's, and the other methods are single points on those, scaled to their own lattices. These barriers are for a periodic cell, and none has been checked against a measurement. In AlN eight defects' effects on one changed by 100% of their mean size, on average, in a cell of twice the area. The wall was held flat, so that all the rows of atoms in one plane reverse together. A wall that moves row by row meets lower barriers."], "members": [{"member": "one defect to 93 Å²", "note": "Band 1 didn't fully converge, and the largest force at its top is 0.02 eV/Å.", "r²SCAN+rVV10": 0.351, "r²SCAN": 0.343, "PBEsol": 0.334, "LDA": 0.349, "HSE06": 0.345}, {"member": "one defect to 185 Å²", "r²SCAN+rVV10": 0.266, "r²SCAN": 0.259, "PBEsol": 0.261, "LDA": 0.27, "HSE06": 0.267}], "agreement": {"margin": 0.02, "all methods": {"on_each_member's_sign": {"agree": 2, "disagree": 0}, "on_each_pair's_order": {"agree": 1, "disagree": 0}}, "r²SCAN against r²SCAN+rVV10": {"on_each_member's_sign": {"agree": 2, "disagree": 0}, "on_each_pair's_order": {"agree": 1, "disagree": 0}, "mean_difference": -0.0075, "mean_absolute_difference_as_percent_of_the_mean_size": 2.4, "mean_absolute_difference_in_changes_between_members_as_percent_of_their_mean_size": 1.2}, "PBEsol against r²SCAN+rVV10": {"on_each_member's_sign": {"agree": 2, "disagree": 0}, "on_each_pair's_order": {"agree": 1, "disagree": 0}, "mean_difference": -0.011, "mean_absolute_difference_as_percent_of_the_mean_size": 3.6, "mean_absolute_difference_in_changes_between_members_as_percent_of_their_mean_size": 14.1}, "LDA against r²SCAN+rVV10": {"on_each_member's_sign": {"agree": 2, "disagree": 0}, "on_each_pair's_order": {"agree": 1, "disagree": 0}, "mean_difference": 0.001, "mean_absolute_difference_as_percent_of_the_mean_size": 1.0, "mean_absolute_difference_in_changes_between_members_as_percent_of_their_mean_size": 7.1}, "HSE06 against r²SCAN+rVV10": {"on_each_member's_sign": {"agree": 2, "disagree": 0}, "on_each_pair's_order": {"agree": 1, "disagree": 0}, "mean_difference": -0.0025, "mean_absolute_difference_as_percent_of_the_mean_size": 1.1, "mean_absolute_difference_in_changes_between_members_as_percent_of_their_mean_size": 8.2}}}]}